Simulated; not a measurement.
{"material": "Fm-3m Li₂O(111) on P6₃/mmc CuAlO₂(10-10)", "family": "junctions of semiconductors and insulators", "design": {"substrate": "CuAlO2 P6_3/mmc", "film": "Li2O", "fit": 1}, "method": "One abrupt interface between two stoichiometric slabs in vacuum, at 0 K, with the film strained to the substrate. Indices are on the axes of each space group's standard setting. Each crystal was relaxed beforehand in r²SCAN+rVV10 in VASP. The learned potential PET-MAD ranked its faces and endings, and with D3 chose the arrangement, and but for magnetic metals and some other magnets set the film's thinning and inner displacements and each slab's far face, which DFT holds as they are. r²SCAN+rVV10 in our DFT code (PAW, 480 eV, dipole correction) relaxed up to 6 Å on each side of the interface, and the same atoms of each slab alone, for up to three pairs of endings. The values are those of the pair with the highest work of separation less the cost of its two cuts, which is the potential's less what the bare slabs gain in DFT. Band edges are those of the unstrained bulk crystals in HSE06, plus any spin–orbit shift from r²SCAN in VASP, lined up by the atoms' potentials in each slab's middle, and followed to the interface along any field there.", "check_against_measurements": {"summary": "The valence offsets were compared with published measurements on 103 pairs, whatever face was measured, and the conduction offsets on 40, many of them derived from measured gaps. They were 0.91 and 0.93 eV off (root mean square). Half of the valence offsets were within 0.38 eV, but 19 missed by over 1 eV, and the worst by 3.9 eV. Sorted afterwards, those with a face that is said to be made neutral by a partly filled plane, or with a warning of a field, did no better than predicting no change, and those with a gap of over 6 eV were about 1.2 eV off. The work and the dipole are unchecked. About a fifth of the library was added after this comparison: most of its magnets, ordered alloys and semimetals, every crystal of over 24 atoms, and those with Pr, Nd or a noble gas.", "properties": {"valence offset": {"bar": "missed, with a mean error in a change of 0.92 eV, against a bar of 0.35 and 1.76 for predicting no change", "least_change_taken_as_resolved": "0.95 eV"}, "conduction offset": {"bar": "missed, with a mean error in a change of 0.70 eV, against a bar of 0.35 and 1.42 for predicting no change", "least_change_taken_as_resolved": "0.95 eV"}}}, "known_limit": "Our DFT code often warns that a k-mesh, which is shifted off Γ, lacks the crystal's symmetry. For 107 bulk crystals with that warning, the HSE06 gaps were within 0.1 eV of VASP's. Its effect on the slabs is untested.", "warnings": ["Nothing tests how far the two crystals would react in time, or whether this interface could be grown. Other faces, endings or oxygen contents can give very different values."], "substrate": {"formula": "CuAlO2", "space_group": "P6_3/mmc", "lattice_lengths_A": [2.834, 2.834, 11.297], "face": "(10-10)", "cells_in_the_ending": 1, "outer_planes_before_relaxing": "CuO₂, Al₂ at 0.8 Å, CuO₂ at 1.6 Å, CuO₂ at 2.5 Å", "on_the_relaxed_bare_face": "each element's outermost atom lies at a depth of 0.0 Å for Cu, 0.0 Å for O and 0.8 Å for Al", "hse06_gap_eV": 3.5, "r2scan_rvv10_gap_without_spin_orbit_coupling_eV": 2.26, "spin_orbit_coupling_included": true, "bare_ionisation_energy_eV": 6.17, "bare_electron_affinity_eV": 2.67}, "film": {"formula": "Li2O", "space_group": "Fm-3m", "lattice_lengths_A": [4.565, 4.565, 4.565], "face": "(111)", "cells_in_the_ending": 1, "outer_planes_before_relaxing": "Li, O at 0.7 Å, Li at 1.3 Å, Li at 2.6 Å", "on_the_relaxed_bare_face": "each element's outermost atom lies at a depth of 0.0 Å for Li and 0.6 Å for O", "note": "The lattice lengths are the unstrained crystal's, and the bare levels the strained film's.", "hse06_gap_eV": 6.67, "r2scan_rvv10_gap_without_spin_orbit_coupling_eV": 5.72, "spin_orbit_coupling_included": false, "bare_ionisation_energy_eV": 4.93, "bare_electron_affinity_eV": -1.74}, "fit": "7 cells of Li₂O(111) on 2 of CuAlO₂(10-10), with [1-21] along [1-210], in 64.0 Å² and 275 atoms; the film is strained by +1.4% and +0.0% in the plane and −0.2% along its normal", "values": {"valence_offset_eV": 0.94, "conduction_offset_eV": 4.11, "work_of_separation_J_per_m2": 0.46, "shortest_distance_across_A": 2.02, "interface_dipole_eV": -0.3, "alignment": "staggered (type II), with the lower conduction edge in CuAlO₂ and the higher valence edge in Li₂O"}, "standard_errors": {}, "definitions": {"valence_offset_eV": "The film's valence edge less the substrate's.", "conduction_offset_eV": "The film's conduction edge less the substrate's.", "work_of_separation_J_per_m2": "The energy to part the interface into two relaxed slabs, with the film still strained.", "shortest_distance_across_A": "The shortest distance between an atom of the substrate and one of the film.", "interface_dipole_eV": "How far joining raises the film's levels against the substrate's, from where a common vacuum level puts them."}, "search": ["the learned potential PET-MAD, with D3's dispersion, relaxed 32 placings, and has a work of separation of 0.64 J/m² for this one", "CuAlO₂ ends, before relaxing and in one cell of its face, in CuO₂, Al₂ at 0.8 Å, CuO₂ at 1.6 Å, CuO₂ at 2.5 Å", "Li₂O ends, before relaxing and in one cell of its face, in Li, O at 0.7 Å, Li at 1.3 Å, Li at 2.6 Å"], "other_endings": [], "bonding": "shortest distance across 2.02 Å (Li–O, the film's atom first); contacts within 1.17 times their covalent radii and 0.7 Å of both atoms' shortest: Li–O 3.1 per nm² at 2.02 Å, Li–Cu 3.1 per nm² at 2.43–2.44 Å", "structure": {"cell_A": [[-5.667, 0.0, 0.0], [-2.834, -11.297, 0.0], [0.0, 0.0, 51.2]], "symbols": "Cu O O Al Al Cu O O Cu O O Al Al Cu O O Cu O O Al Al Cu O O Cu O O Al Al Cu O O Cu O O Al Al Cu O O Cu O O Al Al Cu O O Cu O O Al Al Cu O O Cu O O Al Al Cu O O Cu O O Al Al Cu O O Cu O O Al Al Cu O O Cu O O Al Al Cu O O Cu O O Al Al Cu O O Cu O O Al Al Cu O O Cu O O Al Al Cu O O Cu O O Al Al Cu O O Cu O O Al Al Cu O O Li O Li Li O Li Li O Li Li O Li Li O Li Li O Li Li O Li Li O Li Li O Li Li O Li Li O Li Li O Li Li O Li Li O Li Li O Li Li O Li Li O Li Li O Li Li O Li Li O Li Li O Li Li O Li Li O Li Li O Li Li O Li Li O Li Li O Li Li O Li Li O Li Li O Li Li O Li Li O Li Li O Li Li O Li Li O Li Li O Li Li O Li Li O Li Li O Li Li O Li Li O Li Li O Li Li O Li Li O Li Li O Li Li O Li Li O Li Li O Li Li O Li", "substrate_atoms": 128, "positions_from_the_learned_potential_A": [[-5.67, -8.48, 6.66], [-5.67, -10.34, 6.69], [-5.67, -6.62, 6.69], [-4.25, -11.09, 7.51], [-4.25, -5.86, 7.51], [-2.84, -2.83, 8.32], [-2.83, -0.95, 8.22], [-2.84, -4.7, 8.22], [-4.25, -8.48, 9.19], [-4.25, -10.33, 9.2], [-4.25, -6.62, 9.2], [-2.83, -0.02, 9.96], [-5.67, -5.63, 9.95], [-4.25, -2.83, 10.76], [-4.25, -0.98, 10.77], [-4.25, -4.67, 10.77], [-5.67, -8.47, 11.6], [-5.67, -10.34, 11.6], [-5.67, -6.61, 11.6], [-1.42, 0.0, 12.42], [-4.25, -5.65, 12.42], [-2.83, -2.82, 13.24], [-2.83, -0.96, 13.24], [-2.83, -4.69, 13.24], [-4.25, -8.47, 14.05], [-4.25, -10.33, 14.05], [-4.25, -6.61, 14.05], [-2.83, 0.0, 14.87], [-5.67, -5.65, 14.87], [-4.25, -2.82, 15.69], [-4.25, -0.96, 15.69], [-4.25, -4.69, 15.69], [-5.67, -8.47, 16.51], [-5.67, -10.33, 16.51], [-5.67, -6.61, 16.51], [-1.42, 0.0, 17.33], [-4.25, -5.65, 17.33], [-2.83, -2.82, 18.14], [-2.83, -0.96, 18.14], [-2.83, -4.69, 18.14], [-4.25, -8.47, 18.96], [-4.25, -10.33, 18.96], [-4.25, -6.61, 18.96], [-2.83, 0.0, 19.78], [-5.67, -5.65, 19.78], [-4.25, -2.83, 20.59], [-4.25, -0.96, 20.61], [-4.25, -4.7, 20.61], [-5.67, -8.47, 21.44], [-5.67, -10.32, 21.44], [-5.67, -6.62, 21.44], [-4.25, -11.27, 22.24], [-4.25, -5.67, 22.24], [-2.83, -2.83, 23.02], [-2.83, -0.97, 23.01], [-2.83, -4.68, 23.01], [-4.26, -8.47, 23.86], [-4.25, -10.34, 23.96], [-4.25, -6.61, 23.96], [-2.84, -0.19, 24.69], [-5.67, -5.45, 24.69], [-4.26, -2.87, 25.45], [-4.25, -1.0, 25.49], [-4.25, -4.74, 25.53], [-2.83, -8.48, 6.66], [-2.83, -10.34, 6.69], [-2.84, -6.62, 6.69], [-7.08, -11.09, 7.51], [-7.09, -5.86, 7.51], [-5.67, -2.83, 8.32], [-5.67, -0.95, 8.22], [-5.67, -4.7, 8.22], [-7.08, -8.48, 9.19], [-7.08, -10.33, 9.2], [-7.08, -6.62, 9.2], [-5.67, -0.02, 9.96], [-2.83, -5.63, 9.95], [-1.42, -2.83, 10.76], [-1.42, -0.98, 10.77], [-1.42, -4.67, 10.77], [-2.83, -8.47, 11.6], [-2.83, -10.34, 11.6], [-2.83, -6.61, 11.6], [-4.25, 0.0, 12.42], [-7.08, -5.65, 12.42], [-5.67, -2.82, 13.24], [-5.67, -0.96, 13.24], [-5.67, -4.69, 13.24], [-7.08, -8.47, 14.05], [-7.08, -10.33, 14.05], [-7.08, -6.61, 14.05], [-5.67, 0.0, 14.87], [-2.83, -5.65, 14.87], [-1.42, -2.82, 15.69], [-1.42, -0.96, 15.69], [-1.42, -4.69, 15.69], [-2.83, -8.47, 16.51], [-2.83, -10.33, 16.51], [-2.83, -6.61, 16.51], [-4.25, 0.0, 17.33], [-7.08, -5.65, 17.33], [-5.67, -2.82, 18.14], [-5.67, -0.96, 18.14], [-5.67, -4.69, 18.14], [-7.08, -8.47, 18.96], [-7.08, -10.33, 18.96], [-7.08, -6.61, 18.96], [-5.67, 0.0, 19.78], [-2.83, -5.65, 19.78], [-1.42, -2.82, 20.59], [-1.42, -0.95, 20.61], [-1.42, -4.69, 20.6], [-2.82, -8.47, 21.44], [-2.83, -10.32, 21.44], [-2.83, -6.62, 21.44], [-7.08, -11.28, 22.23], [-7.08, -5.66, 22.23], [-5.67, -2.82, 23.02], [-5.67, -0.96, 23.02], [-5.67, -4.68, 23.01], [-7.08, -8.47, 23.9], [-7.08, -10.34, 24.0], [-7.08, -6.6, 24.0], [-5.66, -0.17, 24.68], [-2.83, -5.47, 24.68], [-1.43, -2.77, 25.45], [-1.41, -0.9, 25.53], [-1.42, -4.64, 25.49], [-4.98, -3.63, 44.54], [-5.91, -2.01, 43.92], [-4.02, -5.24, 43.26], [-5.91, -2.02, 41.95], [-4.01, -5.24, 41.3], [-4.96, -3.63, 40.65], [-4.01, -5.24, 39.35], [-4.96, -3.63, 38.7], [-5.9, -2.01, 38.04], [-4.96, -3.63, 36.72], [-5.9, -2.01, 36.07], [-4.01, -5.24, 35.41], [-5.9, -2.01, 34.09], [-4.01, -5.24, 33.44], [-4.96, -3.63, 32.78], [-4.01, -5.24, 31.47], [-4.95, -3.63, 30.85], [-5.9, -2.03, 30.17], [-4.93, -3.62, 28.85], [-3.06, -3.59, 28.24], [-4.03, -5.16, 27.49], [-2.14, -5.24, 44.54], [-3.08, -3.63, 43.92], [-6.86, -6.85, 43.26], [-3.08, -3.63, 41.95], [-6.85, -6.85, 41.3], [-2.13, -5.24, 40.65], [-6.85, -6.85, 39.35], [-2.12, -5.24, 38.7], [-3.07, -3.63, 38.04], [-2.12, -5.24, 36.72], [-3.07, -3.63, 36.07], [-6.85, -6.85, 35.41], [-3.07, -3.63, 34.09], [-6.85, -6.85, 33.44], [-2.12, -5.24, 32.78], [-6.84, -6.86, 31.46], [-2.13, -5.25, 30.84], [-3.07, -3.61, 30.17], [-2.16, -5.25, 28.87], [-5.88, -5.28, 28.28], [-6.83, -6.85, 27.66], [-2.14, -8.47, 44.54], [-3.08, -6.86, 43.92], [-6.86, -10.08, 43.26], [-3.08, -6.86, 41.95], [-6.85, -10.08, 41.3], [-2.13, -8.47, 40.65], [-6.85, -10.08, 39.35], [-2.12, -8.47, 38.7], [-3.07, -6.85, 38.04], [-2.12, -8.47, 36.72], [-3.07, -6.85, 36.07], [-6.85, -10.08, 35.41], [-3.07, -6.85, 34.09], [-6.85, -10.08, 33.44], [-2.12, -8.47, 32.78], [-6.84, -10.08, 31.46], [-7.78, -8.47, 30.83], [-3.06, -6.86, 30.17], [-7.79, -8.47, 28.84], [-5.88, -8.47, 28.21], [-6.83, -10.08, 27.66], [-4.98, -6.86, 44.54], [-5.91, -5.24, 43.92], [-4.02, -8.47, 43.26], [-5.91, -5.24, 41.95], [-4.01, -8.47, 41.3], [-4.96, -6.86, 40.65], [-4.01, -8.47, 39.35], [-4.96, -6.85, 38.7], [-5.9, -5.24, 38.04], [-4.96, -6.85, 36.72], [-5.9, -5.24, 36.07], [-4.01, -8.47, 35.41], [-5.9, -5.24, 34.09], [-4.01, -8.47, 33.44], [-4.96, -6.85, 32.78], [-4.01, -8.47, 31.47], [-4.94, -6.86, 30.84], [-5.89, -5.24, 30.17], [-4.92, -6.84, 28.84], [-3.05, -6.86, 28.18], [-4.01, -8.47, 27.56], [-4.98, -0.4, 44.54], [-3.08, -10.08, 43.92], [-4.02, -2.01, 43.26], [-3.08, -10.08, 41.95], [-4.01, -2.01, 41.3], [-4.96, -0.4, 40.65], [-4.01, -2.01, 39.35], [-4.96, -0.4, 38.7], [-3.07, -10.08, 38.04], [-4.96, -0.4, 36.72], [-3.07, -10.08, 36.07], [-4.01, -2.01, 35.41], [-3.07, -10.08, 34.09], [-4.01, -2.01, 33.44], [-4.96, -0.4, 32.78], [-4.01, -2.01, 31.47], [-4.96, -0.39, 30.84], [-3.06, -10.07, 30.17], [-5.0, -0.39, 28.87], [-3.05, -0.36, 28.28], [-4.0, -1.87, 27.62], [-4.98, -10.09, 44.54], [-5.91, -8.47, 43.92], [-1.19, -0.4, 43.26], [-5.91, -8.47, 41.95], [-1.18, -0.4, 41.3], [-4.96, -10.08, 40.65], [-1.18, -0.4, 39.35], [-4.96, -10.08, 38.7], [-5.9, -8.47, 38.04], [-4.96, -10.08, 36.72], [-5.9, -8.47, 36.07], [-1.18, -0.4, 35.41], [-5.9, -8.47, 34.09], [-1.18, -0.4, 33.44], [-4.96, -10.08, 32.78], [-1.18, -0.4, 31.47], [-4.94, -10.08, 30.84], [-5.88, -8.47, 30.15], [-4.92, -10.1, 28.84], [-3.05, -10.08, 28.18], [-1.2, -0.48, 27.49], [-2.14, -2.02, 44.54], [-3.08, -0.4, 43.92], [-1.19, -3.63, 43.26], [-3.08, -0.4, 41.95], [-1.18, -3.63, 41.3], [-2.13, -2.01, 40.65], [-1.18, -3.63, 39.35], [-2.12, -2.01, 38.7], [-3.07, -0.4, 38.04], [-2.12, -2.01, 36.72], [-3.07, -0.4, 36.07], [-1.18, -3.63, 35.41], [-3.07, -0.4, 34.09], [-1.18, -3.63, 33.44], [-2.12, -2.01, 32.78], [-1.18, -3.63, 31.47], [-2.12, -2.01, 30.85], [-3.06, -0.39, 30.17], [-2.1, -2.02, 28.85], [-5.89, -2.04, 28.24], [-1.17, -3.76, 27.63]], "relaxed_positions_A": [[-5.67, -8.48, 6.66], [-5.67, -10.34, 6.69], [-5.67, -6.62, 6.69], [-4.25, -11.09, 7.51], [-4.25, -5.86, 7.51], [-2.84, -2.83, 8.32], [-2.83, -0.95, 8.22], [-2.84, -4.7, 8.22], [-4.25, -8.48, 9.19], [-4.25, -10.33, 9.2], [-4.25, -6.62, 9.2], [-2.83, -0.02, 9.96], [-5.67, -5.63, 9.95], [-4.25, -2.83, 10.76], [-4.25, -0.98, 10.77], [-4.25, -4.67, 10.77], [-5.67, -8.47, 11.6], [-5.67, -10.34, 11.6], [-5.67, -6.61, 11.6], [-1.42, 0.0, 12.42], [-4.25, -5.65, 12.42], [-2.83, -2.82, 13.24], [-2.83, -0.96, 13.24], [-2.83, -4.69, 13.24], [-4.25, -8.47, 14.05], [-4.25, -10.33, 14.05], [-4.25, -6.61, 14.05], [-2.83, 0.0, 14.87], [-5.67, -5.65, 14.87], [-4.25, -2.82, 15.69], [-4.25, -0.96, 15.69], [-4.25, -4.69, 15.69], [-5.67, -8.47, 16.51], [-5.67, -10.33, 16.51], [-5.67, -6.61, 16.51], [-1.42, 0.0, 17.33], [-4.25, -5.65, 17.33], [-2.83, -2.82, 18.14], [-2.83, -0.96, 18.14], [-2.83, -4.69, 18.14], [-4.25, -8.47, 18.96], [-4.25, -10.33, 18.96], [-4.25, -6.61, 18.96], [-2.83, 0.0, 19.78], [-5.67, -5.65, 19.78], [-4.25, -2.83, 20.6], [-4.25, -0.96, 20.6], [-4.25, -4.69, 20.6], [-5.67, -8.47, 21.43], [-5.67, -10.32, 21.43], [-5.67, -6.62, 21.43], [-4.25, -11.27, 22.24], [-4.25, -5.68, 22.24], [-2.83, -2.83, 23.01], [-2.83, -0.96, 23.0], [-2.83, -4.69, 23.0], [-4.25, -8.47, 23.86], [-4.25, -10.33, 23.95], [-4.25, -6.61, 23.95], [-2.84, -0.19, 24.68], [-5.67, -5.46, 24.68], [-4.26, -2.87, 25.41], [-4.25, -1.01, 25.46], [-4.25, -4.74, 25.51], [-2.83, -8.48, 6.66], [-2.83, -10.34, 6.69], [-2.84, -6.62, 6.69], [-7.08, -11.09, 7.51], [-7.09, -5.86, 7.51], [-5.67, -2.83, 8.32], [-5.67, -0.95, 8.22], [-5.67, -4.7, 8.22], [-7.08, -8.48, 9.19], [-7.08, -10.33, 9.2], [-7.08, -6.62, 9.2], [-5.67, -0.02, 9.96], [-2.83, -5.63, 9.95], [-1.42, -2.83, 10.76], [-1.42, -0.98, 10.77], [-1.42, -4.67, 10.77], [-2.83, -8.47, 11.6], [-2.83, -10.34, 11.6], [-2.83, -6.61, 11.6], [-4.25, 0.0, 12.42], [-7.08, -5.65, 12.42], [-5.67, -2.82, 13.24], [-5.67, -0.96, 13.24], [-5.67, -4.69, 13.24], [-7.08, -8.47, 14.05], [-7.08, -10.33, 14.05], [-7.08, -6.61, 14.05], [-5.67, 0.0, 14.87], [-2.83, -5.65, 14.87], [-1.42, -2.82, 15.69], [-1.42, -0.96, 15.69], [-1.42, -4.69, 15.69], [-2.83, -8.47, 16.51], [-2.83, -10.33, 16.51], [-2.83, -6.61, 16.51], [-4.25, 0.0, 17.33], [-7.08, -5.65, 17.33], [-5.67, -2.82, 18.14], [-5.67, -0.96, 18.14], [-5.67, -4.69, 18.14], [-7.08, -8.47, 18.96], [-7.08, -10.33, 18.96], [-7.08, -6.61, 18.96], [-5.67, 0.0, 19.78], [-2.83, -5.65, 19.78], [-1.42, -2.82, 20.6], [-1.42, -0.95, 20.6], [-1.42, -4.69, 20.6], [-2.83, -8.47, 21.43], [-2.83, -10.32, 21.43], [-2.83, -6.63, 21.43], [-7.08, -11.28, 22.24], [-7.08, -5.67, 22.24], [-5.67, -2.82, 23.01], [-5.67, -0.96, 23.0], [-5.66, -4.68, 23.0], [-7.08, -8.47, 23.89], [-7.08, -10.34, 23.99], [-7.08, -6.6, 23.99], [-5.66, -0.17, 24.68], [-2.82, -5.47, 24.68], [-1.43, -2.77, 25.41], [-1.41, -0.9, 25.51], [-1.42, -4.64, 25.46], [-4.98, -3.63, 44.56], [-5.92, -2.02, 43.94], [-4.02, -5.24, 43.28], [-5.91, -2.02, 41.98], [-4.02, -5.24, 41.32], [-4.96, -3.63, 40.68], [-4.02, -5.24, 39.38], [-4.96, -3.63, 38.72], [-5.9, -2.01, 38.06], [-4.96, -3.63, 36.75], [-5.9, -2.01, 36.09], [-4.02, -5.24, 35.43], [-5.9, -2.01, 34.12], [-4.02, -5.24, 33.46], [-4.96, -3.63, 32.8], [-4.01, -5.24, 31.49], [-4.95, -3.63, 30.85], [-5.9, -2.03, 30.19], [-4.93, -3.62, 28.86], [-3.06, -3.59, 28.23], [-4.04, -5.15, 27.48], [-2.14, -5.24, 44.56], [-3.08, -3.63, 43.94], [-6.86, -6.86, 43.28], [-3.08, -3.63, 41.98], [-6.85, -6.86, 41.32], [-2.13, -5.24, 40.68], [-6.85, -6.85, 39.38], [-2.13, -5.24, 38.72], [-3.07, -3.63, 38.06], [-2.13, -5.24, 36.75], [-3.07, -3.63, 36.09], [-6.85, -6.85, 35.43], [-3.07, -3.63, 34.12], [-6.85, -6.85, 33.46], [-2.13, -5.24, 32.8], [-6.84, -6.86, 31.48], [-2.13, -5.25, 30.84], [-3.07, -3.61, 30.19], [-2.17, -5.25, 28.87], [-5.89, -5.28, 28.27], [-6.83, -6.84, 27.62], [-2.14, -8.47, 44.56], [-3.08, -6.86, 43.94], [-6.86, -10.08, 43.28], [-3.08, -6.86, 41.98], [-6.85, -10.08, 41.32], [-2.13, -8.47, 40.68], [-6.85, -10.08, 39.38], [-2.13, -8.47, 38.72], [-3.07, -6.85, 38.06], [-2.13, -8.47, 36.75], [-3.07, -6.85, 36.09], [-6.85, -10.08, 35.43], [-3.07, -6.85, 34.12], [-6.85, -10.08, 33.46], [-2.13, -8.47, 32.8], [-6.84, -10.08, 31.48], [-7.79, -8.47, 30.81], [-3.07, -6.86, 30.18], [-7.79, -8.47, 28.82], [-5.88, -8.47, 28.16], [-6.83, -10.1, 27.62], [-4.98, -6.86, 44.56], [-5.92, -5.24, 43.94], [-4.02, -8.47, 43.28], [-5.91, -5.24, 41.98], [-4.02, -8.47, 41.32], [-4.96, -6.86, 40.68], [-4.02, -8.47, 39.38], [-4.96, -6.85, 38.72], [-5.9, -5.24, 38.06], [-4.96, -6.85, 36.75], [-5.9, -5.24, 36.09], [-4.02, -8.47, 35.43], [-5.9, -5.24, 34.12], [-4.02, -8.47, 33.46], [-4.96, -6.85, 32.8], [-4.02, -8.47, 31.49], [-4.94, -6.86, 30.83], [-5.9, -5.25, 30.18], [-4.92, -6.83, 28.83], [-3.05, -6.85, 28.14], [-4.01, -8.47, 27.54], [-4.98, -0.4, 44.56], [-3.08, -10.08, 43.94], [-4.02, -2.01, 43.28], [-3.08, -10.09, 41.98], [-4.02, -2.01, 41.32], [-4.96, -0.4, 40.68], [-4.02, -2.01, 39.38], [-4.96, -0.4, 38.72], [-3.07, -10.08, 38.06], [-4.96, -0.4, 36.75], [-3.07, -10.08, 36.09], [-4.02, -2.01, 35.43], [-3.07, -10.08, 34.12], [-4.02, -2.01, 33.46], [-4.96, -0.4, 32.8], [-4.01, -2.01, 31.49], [-4.97, -0.39, 30.84], [-3.07, -10.07, 30.18], [-5.0, -0.39, 28.87], [-3.06, -0.36, 28.26], [-4.0, -1.88, 27.62], [-4.98, -10.09, 44.56], [-5.92, -8.47, 43.94], [-1.19, -0.4, 43.28], [-5.91, -8.47, 41.98], [-1.18, -0.4, 41.32], [-4.96, -10.08, 40.68], [-1.18, -0.4, 39.38], [-4.96, -10.08, 38.72], [-5.9, -8.47, 38.06], [-4.96, -10.08, 36.75], [-5.9, -8.47, 36.09], [-1.18, -0.4, 35.43], [-5.9, -8.47, 34.12], [-1.18, -0.4, 33.46], [-4.96, -10.08, 32.8], [-1.18, -0.4, 31.49], [-4.94, -10.07, 30.83], [-5.88, -8.47, 30.15], [-4.92, -10.11, 28.83], [-3.05, -10.08, 28.14], [-1.2, -0.49, 27.48], [-2.14, -2.02, 44.56], [-3.08, -0.4, 43.94], [-1.19, -3.63, 43.28], [-3.08, -0.4, 41.98], [-1.18, -3.63, 41.32], [-2.13, -2.01, 40.68], [-1.18, -3.63, 39.38], [-2.13, -2.01, 38.72], [-3.07, -0.4, 38.06], [-2.13, -2.01, 36.75], [-3.07, -0.4, 36.09], [-1.18, -3.63, 35.43], [-3.07, -0.4, 34.12], [-1.18, -3.63, 33.46], [-2.13, -2.01, 32.8], [-1.18, -3.63, 31.49], [-2.12, -2.01, 30.85], [-3.06, -0.39, 30.18], [-2.1, -2.02, 28.86], [-5.9, -2.05, 28.23], [-1.17, -3.76, 27.62]], "largest_force_eV_per_A": 0.074}, "run_times": ["structure search with the learned potential PET-MAD and D3 (275 atoms): 597 s on 16 vCPUs (AMD EPYC).", "r²SCAN+rVV10 potentials and edges of a bulk crystal in our DFT code, 2 runs (3 to 8 atoms): 4 to 6 s each on 16 vCPUs (AMD EPYC, Intel Xeon).", "HSE06 band edges of a bulk crystal in our DFT code, 2 runs (3 to 8 atoms): 4 to 10 s each on 16 vCPUs (AMD EPYC, Intel Xeon).", "r²SCAN+rVV10 relaxation of a slab in our DFT code, 3 runs (128 to 275 atoms): 47 to 713 s each on 16 vCPUs (AMD EPYC, Intel Xeon).", "r²SCAN+rVV10 single point of a slab in our DFT code, 3 runs (128 to 275 atoms): 33 to 211 s each on 16 vCPUs (AMD EPYC)."]}